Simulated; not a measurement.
{"formula": "Cs3(NH3)4H3", "space_group": "I-43d", "property": "orbital make-up of the electronic states", "method": {"name": "r²SCAN, with Löwdin's projections of the states", "program": "our DFT code", "known_error": "In our tests on 61 crystals, our DFT code and VASP agreed within 0.05 eV on a centre and 1 point on a share nine times in ten, but another choice of orbitals often changes a share by 10 to 60% of itself, and typically moves a centre by 0.1 eV, or by 0.3 for an early metal's d and 0.7 for a metal's p."}, "notes": ["Our DFT code projects the states on free atoms' orbitals, made orthogonal by Löwdin's method, and our own script averages over energy, so counts and shares are approximate.", "A shell's centre is the mean energy of the middle 80% of its filled states, over all its element's atoms, and its marks are the means around their 10% and 90% points. Its count includes its share of the bonds, so a formally empty shell has one too.", "What a shell has below the lowest energy that is counted, as in the 2s bands of N, O and F, is left out, so its count can be short.", "Energies are from the valence-band top, and states are counted down to −12 eV, or −17 for Cs 5p. A shell may have gaps between its marks, so its centre is a mean and needn't be a level. Weight in a distant band can pull a mark far out, and the centre too.", "The shares of the highest filled and the lowest empty state are means over any states that are degenerate with them. Those within 0.3 eV can differ, since a flatter band nearby can outweigh that state.", "The empty d shell of Cs isn't projected on, so the other atoms' shares take in part of that weight.", "These states are calculated without spin–orbit coupling, which would split Cs 5p.", "The remaining notes are on the crystal's structure and ground state.", "The gap in r²SCAN is typically 20 to 30% too narrow, by our tests."], "caution": "Some of these results are doubtful; see the notes after them.", "structure": {"cell": {"a": 10.396}, "sites": [["Cs", "12a", 0.375, 0, 0.25], ["N", "16c", 0.0977, 0.0977, 0.0977], ["H", "12b", 0.875, 0, 0.25], ["H", "48e", 0.0205, 0.0601, 0.147]], "relaxed_in": "r²SCAN", "starting_structure": "a guess, made by putting other elements into another crystal's structure, and relaxing or resizing it with learned potentials"}, "values": {"filled_shells": {"Cs 5p": {"electrons_per_atom": 6.0, "centre_eV": -7.85, "lower_mark_eV": -8.2, "upper_mark_eV": -6.9}, "N 2p": {"electrons_per_atom": 4.4, "centre_eV": -4.89, "lower_mark_eV": -7.4, "upper_mark_eV": -1.8}, "H 1s": {"electrons_per_atom": 0.7, "centre_eV": -3.83, "lower_mark_eV": -7.6, "upper_mark_eV": 0.0}}, "shares_within_0.3_eV_of_the_valence_band_top_percent": {"H 1s": 78, "N 2p": 13, "the rest": 9}, "shares_within_0.3_eV_of_the_conduction_band_bottom_percent": {"H 1s": 29, "N 2p": 3, "the rest": 68}, "shares_of_the_highest_filled_state_percent": {"H 1s": 84, "N 2p": 10, "the rest": 6}, "shares_of_the_lowest_empty_state_percent": {"H 1s": 45, "N 2p": 6, "the rest": 49}}, "ground_state": {"method": "r²SCAN", "program": "our DFT code", "energy_above_hull_meV_per_atom": 0, "magnetic_order": "none"}, "notes_on_the_results": {"notes": ["The highest energy at which Cs 5p holds most of the states is −7.71 eV, and the next band begins 0.60 eV above that.", "The rest of the states lies in shells that aren't named, such as most elements' outer s, or in no orbital, as between the atoms. At the conduction-band bottom it is so large that the named shells are a poor description. Most metals' empty p shells aren't projected on, so their neighbours' counts and shares take in part of that weight."]}, "run_times": {"this_property": ["Our DFT code, r²SCAN single point with density of states (44 atoms, 4×4×4 k-mesh, 8×8×8 k-mesh for the density of states): 28 s on 16 vCPUs (AMD EPYC)."]}}